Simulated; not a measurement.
{"formula": "MgZr5Sb3", "space_group": "P6_3/mcm", "property": "Bader charges", "method": {"name": "r²SCAN, with Bader's analysis of the density", "program": "our DFT code", "known_error": "In our tests on over 100 crystals, our DFT code's and VASP's mean charges of an element differed by 0.01 e in the median, and by about 0.3 e at most, in perchlorates, where our DFT code's match a calculation with all the electrons."}, "notes": ["Sites are numbered by element in the order of the structure's list, and are given only where an element's atoms differ by 0.05 e or more.", "A Bader charge is not an oxidation state: in a salt it's usually smaller, and in an alloy it also counts how the atoms share the space.", "Our own script averages the atoms' charges, and gives any maximum of the density on a bond between two like atoms of a non-metal or metalloid to those atoms.", "Electrons between the atoms, as in an electride, count as an atom's unless the density has a maximum there.", "The values leave out spin–orbit coupling."], "structure": {"cell": {"a": 8.71, "c": 5.912}, "sites": [["Mg", "2b", 0, 0, 0], ["Zr", "4d", "1/3", "2/3", 0], ["Zr", "6g", 0.2836, 0, 0.25], ["Sb", "6g", 0.6227, 0, 0.25]], "relaxed_in": "r²SCAN", "starting_structure": "a guess, made by putting other elements into another crystal's structure, and relaxing or resizing it with learned potentials"}, "values": {"mean_charges_e": {"Mg": 1.08, "Zr": 0.84, "Sb": -1.64}, "charges_of_unlike_sites_e": {"Zr1": 0.9, "Zr2": 0.81}, "mean_basin_volumes_Å3": {"Mg": 8.4, "Zr": 18.6, "Sb": 30.1}, "electrons_outside_the_atoms_per_formula_unit": 0.39}, "ground_state": {"method": "r²SCAN", "program": "our DFT code", "energy_above_hull_meV_per_atom": 63, "magnetic_order": "none"}, "notes_on_the_results": {"notes": ["The density has maxima away from the nuclei, whose 0.39 electrons per formula unit belong to no atom."]}, "run_times": {"this_property": ["Our DFT code, r²SCAN single point with Bader charges (18 atoms, 324 k-points): 43 s on 16 vCPUs (Intel Xeon)."]}}